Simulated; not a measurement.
{"series": "Adsorption of the chlorosilanes on Ge(100)-(2×1), with one OH and one H on each dimer, and every OH on the same side of the row", "what_changes": "the number of Cl", "about": "These values are gathered from the members' own records, and the series may have further members that aren't given here. A pair of members is compared in the methods that have both. The methods disagree on it if two put it in opposite orders, each by more than any stated margin, and it's otherwise too close to tell if one is within that margin. Signs are counted likewise. A percentage is null where the mean size is within the margin. Agreement between methods doesn't show that they're right.", "quantities": [{"quantity": "adsorption energy, in eV", "methods_and_checks": ["Plane-wave PAW DFT, with one adsorbate in a periodic slab's cell. A learned potential proposed the poses, r²SCAN+rVV10 relaxed the best, and the other functionals took its lowest structure, which they relaxed again on metals and left as it was elsewhere, so another form may be lower in them. Each value is for the lowest structure found in which the adsorbate stays whole, counted from the clean slab and the free adsorbate, and is negative for binding. A member that reacted in every start, or in effect in its lowest structure, is missing. Reactions weren't searched for and no barrier was calculated, so a member with no remark on a lower product may be only metastable too. Members can also differ in their cell, as each one's coverage shows, and unlike surfaces in their slab's thickness and in how fully they're ended."], "members": [{"member": "SiH4", "note": "0.8 per nm²; no bond to the surface; its class is unchecked against measurements", "r²SCAN+rVV10": -0.31, "rev-vdW-DF2": -0.28, "RPBE-D3": -0.26, "HSE06-D3": -0.37, "ωB97M-V": -0.35}, {"member": "SiH2Cl2", "note": "0.8 per nm²; Si bonded to the surface's O at 1.97 Å, hydrogen-bonded; the search also met a lower product of a reaction, at -1.59 eV in r²SCAN+rVV10; its class is unchecked against measurements", "r²SCAN+rVV10": -0.57, "rev-vdW-DF2": -0.52, "RPBE-D3": -0.36, "HSE06-D3": -0.64, "ωB97M-V": -0.63}, {"member": "SiHCl3", "note": "0.8 per nm²; Si bonded to the surface's O at 1.94 Å, hydrogen-bonded; the search also met a lower product of a reaction, at -1.62 eV in r²SCAN+rVV10; its class is unchecked against measurements", "r²SCAN+rVV10": -0.52, "rev-vdW-DF2": -0.45, "RPBE-D3": -0.29, "HSE06-D3": -0.59, "ωB97M-V": -0.64}, {"member": "SiCl4", "note": "0.8 per nm²; Si bonded to the surface's O at 1.72 Å, hydrogen-bonded; the search also met a lower product of a reaction, at -1.51 eV in r²SCAN+rVV10; its class is unchecked against measurements", "r²SCAN+rVV10": -0.51, "rev-vdW-DF2": -0.49, "RPBE-D3": -0.21, "HSE06-D3": -0.6, "ωB97M-V": -0.59}], "agreement": {"margin": 0.05, "all methods": {"on_each_member's_sign": {"agree": 4, "disagree": 0}, "on_each_pair's_order": {"agree": 1, "disagree": 0, "too_close_to_tell": 5}}, "rev-vdW-DF2 against r²SCAN+rVV10": {"on_each_member's_sign": {"agree": 4, "disagree": 0}, "on_each_pair's_order": {"agree": 3, "disagree": 0, "too_close_to_tell": 3}, "mean_difference": 0.0425, "mean_absolute_difference_as_percent_of_the_mean_size": 8.9, "mean_absolute_difference_in_changes_between_members_as_percent_of_their_mean_size": 21.5}, "RPBE-D3 against r²SCAN+rVV10": {"on_each_member's_sign": {"agree": 4, "disagree": 0}, "on_each_pair's_order": {"agree": 2, "disagree": 0, "too_close_to_tell": 4}, "mean_difference": 0.198, "mean_absolute_difference_as_percent_of_the_mean_size": 41.4, "mean_absolute_difference_in_changes_between_members_as_percent_of_their_mean_size": 97.5}, "HSE06-D3 against r²SCAN+rVV10": {"on_each_member's_sign": {"agree": 4, "disagree": 0}, "on_each_pair's_order": {"agree": 3, "disagree": 0, "too_close_to_tell": 3}, "mean_difference": -0.0725, "mean_absolute_difference_as_percent_of_the_mean_size": 15.2, "mean_absolute_difference_in_changes_between_members_as_percent_of_their_mean_size": 11.4}, "ωB97M-V against r²SCAN+rVV10": {"on_each_member's_sign": {"agree": 4, "disagree": 0}, "on_each_pair's_order": {"agree": 3, "disagree": 0, "too_close_to_tell": 3}, "mean_difference": -0.075, "mean_absolute_difference_as_percent_of_the_mean_size": 15.7, "mean_absolute_difference_in_changes_between_members_as_percent_of_their_mean_size": 32.9}}}]}